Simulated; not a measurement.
{"series": "Adsorption of AlMe2(OiPr) on monoclinic HfO₂(-111)", "what_changes": "how the surface is ended", "about": "These values are gathered from the members' own records, and the series may have further members that aren't given here. A pair of members is compared in the methods that have both. The methods disagree on it if two put it in opposite orders, each by more than any stated margin, and it's otherwise too close to tell if one is within that margin. Signs are counted likewise. A percentage is null where the mean size is within the margin. Agreement between methods doesn't show that they're right.", "quantities": [{"quantity": "adsorption energy, in eV", "methods_and_checks": ["Plane-wave PAW DFT, with one adsorbate in a periodic slab's cell. A learned potential proposed the poses, r²SCAN+rVV10 relaxed the best, and the other functionals took its lowest structure, which they relaxed again on metals and left as it was elsewhere, so another form may be lower in them. Each value is for the lowest structure found in which the adsorbate stays whole, counted from the clean slab and the free adsorbate, and is negative for binding. A member that reacted in every start, or in effect in its lowest structure, is missing. Reactions weren't searched for and no barrier was calculated, so a member with no remark on a lower product may be only metastable too. Members can also differ in their cell, as each one's coverage shows, and unlike surfaces in their slab's thickness and in how fully they're ended."], "members": [{"member": "bare monoclinic HfO₂(-111)", "note": "0.8 per nm²; O bonded to the surface's Hf at 2.18 Å; counted from the monomer, though its vapour can be largely dimers; its class is unchecked against measurements", "r²SCAN+rVV10": -3.51, "rev-vdW-DF2": -2.98, "RPBE-D3": -2.81, "HSE06-D3": -3.62, "ωB97M-V": -3.61}, {"member": "chlorinated monoclinic HfO₂(-111), with 2.3 terminal Cl and 6.9 bridging Cl per nm²", "note": "0.8 per nm²; Al bonded to the surface's Cl at 2.46 Å; counted from the monomer, though its vapour can be largely dimers; its class is unchecked against measurements", "r²SCAN+rVV10": -0.85, "rev-vdW-DF2": -0.7, "RPBE-D3": -0.69, "HSE06-D3": -0.98, "ωB97M-V": -0.93}, {"member": "fluorinated monoclinic HfO₂(-111), with 18.3 F per nm²", "note": "0.8 per nm²; O bonded to the surface's Hf at 2.03 Å, with 2 Hf–O and 4 Hf–F bonds of the slab opened; counted from a metastable form of the clean slab; counted from the monomer, though its vapour can be largely dimers; its class is unchecked against measurements", "r²SCAN+rVV10": -2.2, "rev-vdW-DF2": -2.11, "RPBE-D3": -2.46, "HSE06-D3": -2.45, "ωB97M-V": -2.15}, {"member": "hydroxylated monoclinic HfO₂(-111), with 2.3 terminal OH and 2.3 bridging OH per nm²", "note": "0.8 per nm²; O bonded to the surface's Hf at 2.15 Å; counted from the monomer, though its vapour can be largely dimers; its class is unchecked against measurements", "r²SCAN+rVV10": -3.25, "rev-vdW-DF2": -2.63, "RPBE-D3": -2.45, "HSE06-D3": -3.32, "ωB97M-V": -3.3}, {"member": "hydroxylated monoclinic HfO₂(-111), with 2.3 terminal OH, 2.3 bridging OH and 2.3 H₂O per nm²", "note": "0.8 per nm²; O bonded to the surface's Hf at 2.20 Å; counted from the monomer, though its vapour can be largely dimers; its class is unchecked against measurements", "r²SCAN+rVV10": -2.34, "rev-vdW-DF2": -1.88, "RPBE-D3": -1.8, "HSE06-D3": -2.4, "ωB97M-V": -2.39}], "agreement": {"margin": 0.05, "all methods": {"on_each_member's_sign": {"agree": 5, "disagree": 0}, "on_each_pair's_order": {"agree": 8, "disagree": 1, "too_close_to_tell": 1}}, "rev-vdW-DF2 against r²SCAN+rVV10": {"on_each_member's_sign": {"agree": 5, "disagree": 0}, "on_each_pair's_order": {"agree": 9, "disagree": 1}, "mean_difference": 0.37, "mean_absolute_difference_as_percent_of_the_mean_size": 15.2, "mean_absolute_difference_in_changes_between_members_as_percent_of_their_mean_size": 22.6}, "RPBE-D3 against r²SCAN+rVV10": {"on_each_member's_sign": {"agree": 5, "disagree": 0}, "on_each_pair's_order": {"agree": 8, "disagree": 1, "too_close_to_tell": 1}, "mean_difference": 0.388, "mean_absolute_difference_as_percent_of_the_mean_size": 20.2, "mean_absolute_difference_in_changes_between_members_as_percent_of_their_mean_size": 41.8}, "HSE06-D3 against r²SCAN+rVV10": {"on_each_member's_sign": {"agree": 5, "disagree": 0}, "on_each_pair's_order": {"agree": 9, "disagree": 0, "too_close_to_tell": 1}, "mean_difference": -0.124, "mean_absolute_difference_as_percent_of_the_mean_size": 5.1, "mean_absolute_difference_in_changes_between_members_as_percent_of_their_mean_size": 6.9}, "ωB97M-V against r²SCAN+rVV10": {"on_each_member's_sign": {"agree": 5, "disagree": 0}, "on_each_pair's_order": {"agree": 10, "disagree": 0}, "mean_difference": -0.046, "mean_absolute_difference_as_percent_of_the_mean_size": 2.7, "mean_absolute_difference_in_changes_between_members_as_percent_of_their_mean_size": 5.2}}}]}